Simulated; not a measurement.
{"formula": "Sc3Ru2Zn", "space_group": "P-3m1", "property": "Bader charges", "method": {"name": "r²SCAN, with Bader's analysis of the density", "program": "our DFT code", "known_error": "In our tests on over 100 crystals, our DFT code's and VASP's mean charges of an element differed by 0.01 e in the median, and by about 0.3 e at most, in perchlorates, where our DFT code's match a calculation with all the electrons."}, "notes": ["Sites are numbered by element in the order of the structure's list, and are given only where an element's atoms differ by 0.05 e or more.", "A Bader charge is not an oxidation state: in a salt it's usually smaller, and in an alloy it also counts how the atoms share the space.", "Our own script averages the atoms' charges, and gives any maximum of the density on a bond between two like atoms of a non-metal or metalloid to those atoms.", "Electrons between the atoms, as in an electride, count as an atom's unless the density has a maximum there."], "structure": {"cell": {"a": 4.577, "c": 11.152}, "sites": [["Sc", "2c", 0, 0, 0.2414], ["Sc", "2d", "1/3", "2/3", 0.0758], ["Sc", "2d", "1/3", "2/3", 0.5842], ["Ru", "1a", 0, 0, 0], ["Ru", "1b", 0, 0, 0.5], ["Ru", "2d", "1/3", "2/3", 0.8292], ["Zn", "2d", "1/3", "2/3", 0.327]], "relaxed_in": "r²SCAN", "starting_structure": "a guess, made by putting other elements into another crystal's structure, and relaxing or resizing it with learned potentials"}, "values": {"mean_charges_e": {"Sc": 1.48, "Ru": -1.78, "Zn": -0.87}, "charges_of_unlike_sites_e": {"Ru1": -1.61, "Ru2": -1.98, "Ru3": -1.76}, "mean_basin_volumes_Å3": {"Sc": 10.6, "Ru": 25.0, "Zn": 19.3}}, "ground_state": {"method": "r²SCAN", "program": "our DFT code", "energy_above_hull_meV_per_atom": 11, "magnetic_order": "none"}, "notes_on_the_results": {"notes": ["The remaining notes are on the crystal's structure and ground state.", "Another structure of this formula, one built by analogy with a form of Sc₃MgRu₂, in space group P4/mmm, lies 9 meV per atom below the crystal."]}, "run_times": {"this_property": ["Our DFT code, r²SCAN single point with Bader charges (12 atoms, 605 k-points): 57 s on 4 vCPUs (Intel Xeon)."]}}